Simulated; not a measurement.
{"material": "amorphous As₃₆Ge₁₃Te₅₁", "family": "chalcogenide glasses", "design": {"Ge": 13, "As": 36, "Sb": 0, "Si": 0, "Ga": 0, "chalcogens": {"Te": 100}}, "nominal_atomic_percent": {"As": 36, "Ge": 13, "Te": 51.0}, "method": "One small cell of this glass, which a learned potential quenched from the melt. r²SCAN-D3 in the DFT code relaxed the atoms without spin, in a cell whose volume the potential had set, and HSE06 was run on the result. A gap lies between a cell's highest filled and lowest empty levels at Γ. The gap without tail states leaves about four orbitals per hundred atoms out of each band. The formation energy is from the elements' crystals, with no correction. The quench is many orders of magnitude faster than any real melt's, and the glass has no hydrogen or pores, so a deposited film may be denser or lighter. This composition may crystallise or unmix when it is really melted. In tests r²SCAN-D3 lowered the potential's resting cells by 20 to 75 meV/atom, so the potential's structures are approximate.", "check_against_measurements": "None of these values has been checked against measurements.", "atoms_in_the_cell": {"As": 28, "Ge": 10, "Te": 40}, "shows_crystalline_order": false, "formation_energy_ev_per_atom": 0.094, "r2scan_gap_ev": 0.784, "r2scan_gap_without_tail_states_ev": 1.056, "hse06_gap_ev": 1.09, "hse06_gap_without_tail_states_ev": 1.39, "relaxation": {"converged": true, "steps": 15, "energy_change_ev": -2.552, "largest_force_left_ev_per_angstrom": 0.059}, "structure_from_the_learned_potential": {"cubic_cell_side_angstrom": 13.635, "positions_angstrom": {"As": [[13.559, 7.839, 3.241], [5.862, 8.891, 10.221], [8.245, 4.812, 9.892], [7.638, 0.451, 4.594], [9.044, 6.791, 8.589], [4.498, 8.379, 6.809], [8.708, 9.902, 4.831], [8.213, 9.025, 2.542], [6.582, 3.534, 8.485], [11.079, 4.271, 4.991], [1.377, 1.353, 12.813], [13.181, 0.91, 0.698], [9.135, 3.716, 1.96], [2.71, 11.786, 10.978], [7.307, 9.243, 12.218], [9.912, 1.351, 9.254], [5.914, 2.206, 5.013], [4.734, 1.453, 7.084], [9.42, 6.189, 4.584], [10.363, 1.622, 12.869], [1.202, 8.018, 1.078], [3.21, 2.666, 0.324], [5.063, 5.393, 9.063], [6.587, 7.502, 3.854], [0.863, 5.678, 4.131], [1.466, 13.122, 7.576], [7.318, 3.943, 6.14], [8.481, 1.174, 11.326]], "Ge": [[11.466, 12.168, 10.629], [4.252, 6.366, 12.623], [5.914, 6.202, 1.85], [0.364, 1.878, 2.786], [10.287, 12.684, 6.485], [0.665, 6.679, 11.101], [3.883, 10.66, 7.643], [2.781, 4.902, 8.204], [13.325, 12.021, 1.163], [2.865, 13.033, 13.147]], "Te": [[4.335, 8.927, 4.229], [12.613, 4.233, 2.768], [13.446, 0.028, 4.53], [5.015, 0.799, 13.369], [7.753, 13.144, 7.042], [5.369, 10.186, 0.106], [7.545, 8.977, 8.221], [5.283, 5.405, 5.44], [13.181, 6.453, 13.44], [13.256, 11.022, 12.232], [0.991, 4.319, 10.039], [11.339, 11.013, 8.206], [10.439, 3.898, 8.832], [9.906, 4.168, 13.114], [11.736, 1.251, 6.326], [2.329, 11.628, 1.61], [3.627, 12.722, 5.94], [9.987, 7.141, 2.202], [8.93, 12.212, 11.456], [12.335, 0.99, 10.278], [2.629, 0.462, 9.717], [7.238, 12.09, 1.029], [2.915, 2.218, 2.919], [10.449, 11.664, 4.055], [10.244, 7.667, 10.812], [12.661, 8.014, 9.535], [5.9, 12.453, 3.47], [2.595, 2.906, 6.524], [2.129, 7.22, 7.113], [6.493, 3.649, 1.913], [1.35, 10.581, 8.314], [2.814, 8.185, 11.36], [4.545, 4.114, 11.305], [12.963, 5.543, 6.29], [3.214, 6.121, 1.462], [10.528, 8.231, 5.809], [9.298, 1.078, 1.604], [5.214, 11.487, 9.846], [6.948, 6.717, 13.014], [1.133, 9.723, 4.474]]}}, "structure_relaxed_by_dft": {"cubic_cell_side_angstrom": 13.635, "positions_angstrom": {"As": [[13.52, 7.723, 3.25], [5.745, 9.203, 10.636], [7.923, 5.008, 9.752], [7.871, 0.66, 4.775], [8.789, 6.959, 8.488], [4.406, 7.505, 6.182], [9.123, 9.683, 5.075], [8.481, 9.006, 2.741], [6.421, 3.693, 8.235], [10.839, 4.017, 5.225], [1.429, 1.576, 12.727], [13.086, 1.287, 0.406], [9.06, 3.679, 1.854], [2.575, 11.736, 11.164], [7.401, 9.488, 12.512], [9.781, 1.675, 9.292], [5.795, 2.05, 5.025], [4.751, 1.338, 7.183], [9.526, 6.15, 5.018], [10.336, 1.471, 12.796], [1.279, 7.86, 1.143], [3.168, 2.879, 0.303], [4.819, 5.394, 9.033], [6.679, 7.703, 3.799], [0.749, 5.622, 4.402], [1.589, 12.782, 7.444], [6.855, 4.173, 5.833], [8.349, 1.228, 11.285]], "Ge": [[11.512, 12.306, 10.436], [4.469, 6.751, 12.226], [6.088, 6.492, 1.715], [0.172, 1.897, 2.655], [10.597, 12.638, 6.545], [0.472, 6.318, 11.195], [4.715, 10.829, 7.662], [2.531, 4.837, 8.076], [12.825, 12.423, 0.921], [2.723, 13.189, 13.215]], "Te": [[4.405, 9.061, 4.034], [12.204, 4.029, 2.96], [13.589, 13.53, 4.324], [4.9, 0.92, 0.016], [8.02, 13.081, 7.105], [5.503, 10.31, 0.436], [7.092, 8.935, 8.339], [4.562, 5.174, 4.989], [13.503, 5.922, 0.09], [13.239, 11.275, 12.073], [0.874, 4.055, 9.982], [11.776, 10.982, 8.187], [10.445, 4.224, 9.318], [9.881, 4.06, 12.989], [12.218, 1.068, 6.437], [1.736, 11.901, 1.617], [3.853, 12.837, 5.901], [9.698, 6.655, 2.428], [8.806, 12.318, 10.778], [12.231, 1.161, 10.175], [2.235, 0.284, 9.706], [7.587, 12.423, 0.993], [2.621, 2.664, 2.891], [10.775, 11.531, 4.204], [10.008, 7.791, 10.666], [12.601, 7.954, 9.826], [6.723, 12.234, 3.674], [2.354, 2.505, 6.792], [1.783, 7.194, 6.568], [6.422, 3.846, 1.906], [2.089, 10.306, 8.107], [2.434, 7.914, 10.866], [4.651, 4.217, 11.348], [12.888, 5.005, 6.515], [3.456, 6.2, 1.154], [11.097, 8.061, 5.78], [9.544, 0.946, 1.753], [5.246, 11.828, 10.325], [7.628, 6.938, 13.208], [1.024, 9.515, 4.774]]}}, "run_times": ["a learned potential's quench at 0.5 K/ps in LAMMPS, 4 melts to a run, 4 runs (400 atoms): 5,822 to 5,926 s each on 4 vCPUs (AMD EPYC).", "a learned potential's quench of 6 small cells in LAMMPS (78 atoms): 181 s on 4 vCPUs (AMD EPYC).", "r²SCAN-D3 relaxation, 6 runs (78 to 83 atoms): 235 to 679 s each on 16 vCPUs (Intel Xeon).", "r²SCAN-D3 single point, 6 runs (78 to 83 atoms): 12 to 25 s each on 16 vCPUs (Intel Xeon).", "HSE06 single point, 6 runs (78 to 83 atoms): 36 to 82 s each on 16 vCPUs (Intel Xeon)."]}